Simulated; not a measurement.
{"material": "P6₃/mmc Na₃P(10-10) on F-43m BP(110)", "family": "junctions of semiconductors and insulators", "design": {"substrate": "BP", "film": "Na3P", "fit": 1}, "method": "One abrupt interface between two stoichiometric slabs in vacuum, at 0 K, with the film strained to the substrate. Indices are on the axes of each space group's standard setting. Each crystal was relaxed beforehand in r²SCAN+rVV10 in VASP. The learned potential PET-MAD ranked its faces and endings, and with D3 chose the arrangement, and but for magnetic metals and some other magnets set the film's thinning and inner displacements and each slab's far face, which DFT holds as they are. r²SCAN+rVV10 in our DFT code (PAW, 480 eV, dipole correction) relaxed up to 6 Å on each side of the interface, and the same atoms of each slab alone, for up to three pairs of endings. The values are those of the pair with the highest work of separation less the cost of its two cuts, which is the potential's less what the bare slabs gain in DFT. Band edges are those of the unstrained bulk crystals in HSE06, plus any spin–orbit shift from r²SCAN in VASP, lined up by the atoms' potentials in each slab's middle, and followed to the interface along any field there.", "check_against_measurements": {"summary": "The valence offsets were compared with published measurements on 103 pairs, whatever face was measured, and the conduction offsets on 40, many of them derived from measured gaps. They were 0.91 and 0.93 eV off (root mean square). Half of the valence offsets were within 0.38 eV, but 19 missed by over 1 eV, and the worst by 3.9 eV. Sorted afterwards, those with a face that is said to be made neutral by a partly filled plane, or with a warning of a field, did no better than predicting no change, and those with a gap of over 6 eV were about 1.2 eV off. The work and the dipole are unchecked. About a fifth of the library was added after this comparison: most of its magnets, ordered alloys and semimetals, every crystal of over 24 atoms, and those with Pr, Nd or a noble gas.", "properties": {"valence offset": {"bar": "missed, with a mean error in a change of 0.92 eV, against a bar of 0.35 and 1.76 for predicting no change", "least_change_taken_as_resolved": "0.95 eV"}, "conduction offset": {"bar": "missed, with a mean error in a change of 0.70 eV, against a bar of 0.35 and 1.42 for predicting no change", "least_change_taken_as_resolved": "0.95 eV"}}}, "known_limit": "Our DFT code often warns that a k-mesh, which is shifted off Γ, lacks the crystal's symmetry. For 107 bulk crystals with that warning, the HSE06 gaps were within 0.1 eV of VASP's. Its effect on the slabs is untested.", "warnings": ["Nothing tests how far the two crystals would react in time, or whether this interface could be grown. Other faces, endings or oxygen contents can give very different values."], "caution": "Some of these results are doubtful; see the notes after them.", "substrate": {"formula": "BP", "space_group": "F-43m", "lattice_lengths_A": [4.527, 4.527, 4.527], "face": "(110)", "cells_in_the_ending": 1, "outer_planes_before_relaxing": "BP, BP at 1.6 Å", "on_the_relaxed_bare_face": "each element's outermost atom lies at a depth of 0.0 Å for P and 0.5 Å for B", "hse06_gap_eV": 1.95, "r2scan_rvv10_gap_without_spin_orbit_coupling_eV": 1.38, "spin_orbit_coupling_included": false, "bare_ionisation_energy_eV": 6.09, "bare_electron_affinity_eV": 4.14}, "film": {"formula": "Na3P", "space_group": "P6_3/mmc", "lattice_lengths_A": [4.899, 4.899, 8.735], "face": "(10-10)", "cells_in_the_ending": 1, "outer_planes_before_relaxing": "Na, Na₂P at 1.4 Å, Na₂P at 2.8 Å (the cut goes through a plane of Na₂, and leaves it partly filled, with Na)", "on_the_relaxed_bare_face": "each element's outermost atom lies at a depth of 0.0 Å for Na and 1.5 Å for P", "note": "The lattice lengths are the unstrained crystal's, and the bare levels the strained film's.", "hse06_gap_eV": 1.16, "r2scan_rvv10_gap_without_spin_orbit_coupling_eV": 1.0, "spin_orbit_coupling_included": false, "bare_ionisation_energy_eV": 3.12, "bare_electron_affinity_eV": 1.97}, "fit": "2 cells of Na₃P(10-10) on 6 of BP(110), with [0001] along [001], in 86.9 Å² and 264 atoms; the film is strained by +3.7% and −2.0% in the plane and +0.5% along its normal", "values": {"valence_offset_eV": 0.38, "conduction_offset_eV": -0.41, "work_of_separation_J_per_m2": 0.79, "shortest_distance_across_A": 2.16, "interface_dipole_eV": -2.58, "alignment": "straddling (type I), with the lower conduction edge in Na₃P and the higher valence edge in Na₃P"}, "standard_errors": {}, "definitions": {"valence_offset_eV": "The film's valence edge less the substrate's.", "conduction_offset_eV": "The film's conduction edge less the substrate's.", "work_of_separation_J_per_m2": "The energy to part the interface into two relaxed slabs, with the film still strained.", "shortest_distance_across_A": "The shortest distance between an atom of the substrate and one of the film.", "interface_dipole_eV": "How far joining raises the film's levels against the substrate's, from where a common vacuum level puts them."}, "search": ["the learned potential PET-MAD, with D3's dispersion, relaxed 32 placings, and has a work of separation of 0.86 J/m² for this one", "BP ends, before relaxing and in one cell of its face, in BP, BP at 1.6 Å", "Na₃P ends, before relaxing and in one cell of its face, in Na, Na₂P at 1.4 Å, Na₂P at 2.8 Å (the cut goes through a plane of Na₂, and leaves it partly filled, with Na)"], "other_endings": [], "bonding": "shortest distance across 2.16 Å (P–B, the film's atom first); contacts within 1.17 times their covalent radii and 0.7 Å of both atoms' shortest: P–B 2.3 per nm² at 2.16–2.17 Å, Na–B 3.5 per nm² at 2.56–2.66 Å, Na–P 15.0 per nm² at 2.58–3.05 Å", "structure": {"cell_A": [[0.0, 9.054, 0.0], [-9.603, 0.0, 0.0], [0.0, 0.0, 60.48]], "symbols": "B P B P B P B P B P B P B P B P B P B P B P B P B P B P B P B P B P B P B P B P B P B P B P B P B P B P B P B P B P B P B P B P B P B P B P B P B P B P B P B P B P B P B P B P B P B P B P B P B P B P B P B P B P B P B P B P B P B P B P B P B P B P B P B P B P B P B P B P B P B P B P B P B P B P B P B P B P B P B P B P B P B P B P B P Na Na Na P Na Na P Na Na Na Na P Na Na P Na Na Na Na P Na Na P Na Na Na Na P Na Na P Na Na Na Na P Na Na P Na Na Na Na P Na Na P Na Na Na Na P Na Na P Na Na Na Na P Na Na P Na Na Na Na P Na Na P Na Na Na Na P Na Na P Na Na Na Na P Na Na P Na Na Na Na P Na Na P Na", "substrate_atoms": 168, "positions_from_the_learned_potential_A": [[-4.8, 2.03, 7.0], [-6.4, 1.09, 6.53], [-6.4, 0.0, 8.25], [-4.8, 3.43, 8.27], [-4.8, 2.26, 9.88], [-6.4, 1.13, 9.87], [-6.4, 0.0, 11.48], [-4.8, 3.4, 11.48], [-4.8, 2.26, 13.08], [-6.4, 1.13, 13.08], [-6.4, 0.0, 14.68], [-4.8, 3.4, 14.68], [-4.8, 2.26, 16.28], [-6.4, 1.13, 16.28], [-6.4, 0.0, 17.88], [-4.8, 3.4, 17.88], [-4.8, 2.26, 19.48], [-6.4, 1.13, 19.48], [-6.4, 0.0, 21.08], [-4.8, 3.4, 21.08], [-4.8, 2.26, 22.67], [-6.4, 1.13, 22.67], [-6.4, 9.01, 24.24], [-4.8, 3.42, 24.25], [-4.81, 2.26, 25.78], [-6.41, 1.18, 25.76], [-6.41, 8.94, 27.09], [-4.83, 3.2, 27.5], [-4.8, 6.56, 7.0], [-6.4, 5.61, 6.53], [-6.4, 4.53, 8.25], [-4.8, 7.95, 8.27], [-4.8, 6.79, 9.88], [-6.4, 5.66, 9.87], [-6.4, 4.53, 11.48], [-4.8, 7.92, 11.48], [-4.8, 6.79, 13.08], [-6.4, 5.66, 13.08], [-6.4, 4.53, 14.68], [-4.8, 7.92, 14.68], [-4.8, 6.79, 16.28], [-6.4, 5.66, 16.28], [-6.4, 4.53, 17.88], [-4.8, 7.92, 17.88], [-4.8, 6.79, 19.48], [-6.4, 5.66, 19.48], [-6.4, 4.53, 21.08], [-4.8, 7.92, 21.08], [-4.8, 6.79, 22.67], [-6.4, 5.67, 22.67], [-6.4, 4.53, 24.25], [-4.79, 7.89, 24.28], [-4.79, 6.77, 25.91], [-6.4, 5.65, 25.9], [-6.41, 4.16, 27.12], [-4.81, 8.01, 27.51], [-1.6, 2.03, 7.0], [-3.2, 1.09, 6.53], [-3.2, 0.0, 8.25], [-1.6, 3.43, 8.27], [-1.6, 2.26, 9.88], [-3.2, 1.13, 9.87], [-3.2, 0.0, 11.48], [-1.6, 3.4, 11.48], [-1.6, 2.26, 13.08], [-3.2, 1.13, 13.08], [-3.2, 0.0, 14.68], [-1.6, 3.4, 14.68], [-1.6, 2.26, 16.28], [-3.2, 1.13, 16.28], [-3.2, 0.0, 17.88], [-1.6, 3.4, 17.88], [-1.6, 2.26, 19.48], [-3.2, 1.13, 19.48], [-3.2, 0.0, 21.08], [-1.6, 3.4, 21.08], [-1.6, 2.28, 22.69], [-3.2, 1.13, 22.67], [-3.19, 9.03, 24.26], [-1.6, 3.44, 24.29], [-1.6, 2.33, 25.89], [-3.2, 1.22, 25.8], [-3.22, 8.94, 27.1], [-1.61, 3.29, 27.63], [-1.6, 6.56, 7.0], [-3.2, 5.61, 6.53], [-3.2, 4.53, 8.25], [-1.6, 7.95, 8.27], [-1.6, 6.79, 9.88], [-3.2, 5.66, 9.87], [-3.2, 4.53, 11.48], [-1.6, 7.92, 11.48], [-1.6, 6.79, 13.08], [-3.2, 5.66, 13.08], [-3.2, 4.53, 14.68], [-1.6, 7.92, 14.68], [-1.6, 6.79, 16.28], [-3.2, 5.66, 16.28], [-3.2, 4.53, 17.88], [-1.6, 7.92, 17.88], [-1.6, 6.79, 19.48], [-3.2, 5.66, 19.48], [-3.2, 4.53, 21.08], [-1.6, 7.92, 21.08], [-1.6, 6.79, 22.68], [-3.2, 5.66, 22.7], [-3.2, 4.55, 24.34], [-1.6, 7.88, 24.31], [-1.6, 6.76, 25.96], [-3.22, 5.62, 26.06], [-3.31, 4.39, 27.71], [-1.61, 8.09, 27.56], [-8.0, 2.03, 7.0], [-9.6, 1.09, 6.53], [-9.6, 0.0, 8.25], [-8.0, 3.43, 8.27], [-8.0, 2.26, 9.88], [-9.6, 1.13, 9.87], [0.0, 0.0, 11.48], [-8.0, 3.4, 11.48], [-8.0, 2.26, 13.08], [0.0, 1.13, 13.08], [0.0, 0.0, 14.68], [-8.0, 3.4, 14.68], [-8.0, 2.26, 16.28], [0.0, 1.13, 16.28], [0.0, 0.0, 17.88], [-8.0, 3.4, 17.88], [-8.0, 2.26, 19.48], [0.0, 1.13, 19.48], [0.0, 0.0, 21.08], [-8.0, 3.4, 21.08], [-8.01, 2.27, 22.67], [-0.01, 1.13, 22.67], [-0.01, 9.03, 24.26], [-8.01, 3.42, 24.24], [-8.0, 2.26, 25.77], [-0.01, 1.21, 25.8], [-9.6, 8.94, 27.1], [-7.98, 3.2, 27.49], [-8.0, 6.56, 7.0], [-9.6, 5.61, 6.53], [-9.6, 4.53, 8.25], [-8.0, 7.95, 8.27], [-8.0, 6.79, 9.88], [-9.6, 5.66, 9.87], [0.0, 4.53, 11.48], [-8.0, 7.92, 11.48], [-8.0, 6.79, 13.08], [0.0, 5.66, 13.08], [0.0, 4.53, 14.68], [-8.0, 7.92, 14.68], [-8.0, 6.79, 16.28], [0.0, 5.66, 16.28], [0.0, 4.53, 17.88], [-8.0, 7.92, 17.88], [-8.0, 6.79, 19.48], [0.0, 5.66, 19.48], [0.0, 4.53, 21.08], [-8.0, 7.92, 21.08], [-8.01, 6.79, 22.67], [-0.01, 5.66, 22.7], [-0.01, 4.56, 24.34], [-8.02, 7.89, 24.28], [-8.02, 6.77, 25.91], [-9.59, 5.62, 26.06], [-9.51, 4.38, 27.7], [-8.0, 8.02, 27.51], [-1.62, 0.51, 53.95], [-4.02, 6.61, 52.59], [-4.02, 3.44, 52.59], [-4.02, 0.5, 52.47], [-1.62, 8.04, 51.13], [-1.62, 2.02, 51.13], [-1.62, 5.03, 51.36], [-4.02, 0.49, 49.68], [-4.02, 5.02, 49.83], [-1.62, 6.55, 48.32], [-1.62, 3.51, 48.32], [-1.62, 0.5, 48.29], [-4.02, 8.04, 46.9], [-4.02, 2.02, 46.9], [-4.02, 5.03, 46.94], [-1.62, 0.5, 45.46], [-1.62, 5.03, 45.49], [-4.02, 6.55, 44.06], [-4.02, 3.51, 44.06], [-4.02, 0.5, 44.02], [-1.62, 8.04, 42.63], [-1.62, 2.02, 42.63], [-1.62, 5.03, 42.67], [-4.02, 0.5, 41.2], [-4.02, 5.03, 41.23], [-6.42, 6.55, 39.79], [-6.42, 3.51, 39.79], [-6.42, 0.5, 39.75], [-4.02, 8.04, 38.37], [-4.02, 2.02, 38.37], [-4.02, 5.03, 38.41], [-1.62, 0.5, 36.93], [-1.62, 5.03, 36.96], [-4.02, 6.55, 35.52], [-4.02, 3.51, 35.52], [-4.02, 0.5, 35.49], [-1.63, 8.12, 34.2], [-1.59, 2.01, 34.07], [-1.62, 4.96, 34.12], [-4.04, 0.58, 32.68], [-4.08, 4.5, 32.58], [-6.34, 6.39, 31.69], [-6.42, 2.79, 29.98], [-6.4, 0.18, 31.32], [-3.96, 7.93, 30.14], [-3.39, 1.79, 29.47], [-3.85, 4.92, 29.75], [-1.59, 5.88, 28.88], [-6.42, 0.51, 53.95], [-8.82, 6.61, 52.59], [-8.82, 3.44, 52.59], [-8.82, 0.5, 52.47], [-6.42, 8.04, 51.13], [-6.42, 2.02, 51.13], [-6.42, 5.03, 51.36], [-8.82, 0.49, 49.68], [-8.82, 5.02, 49.83], [-6.42, 6.55, 48.32], [-6.42, 3.51, 48.32], [-6.42, 0.5, 48.29], [-8.82, 8.04, 46.9], [-8.82, 2.02, 46.9], [-8.82, 5.03, 46.94], [-6.42, 0.5, 45.46], [-6.42, 5.03, 45.49], [-8.82, 6.55, 44.06], [-8.82, 3.51, 44.06], [-8.82, 0.5, 44.02], [-6.42, 8.04, 42.63], [-6.42, 2.02, 42.63], [-6.42, 5.03, 42.67], [-8.82, 0.5, 41.2], [-8.82, 5.03, 41.23], [-1.62, 6.55, 39.79], [-1.62, 3.51, 39.79], [-1.62, 0.5, 39.75], [-8.82, 8.04, 38.37], [-8.82, 2.02, 38.37], [-8.82, 5.03, 38.41], [-6.42, 0.5, 36.93], [-6.42, 5.03, 36.96], [-8.82, 6.55, 35.52], [-8.82, 3.51, 35.52], [-8.82, 0.5, 35.49], [-6.41, 8.09, 34.15], [-6.44, 2.05, 33.94], [-6.41, 4.99, 34.17], [-8.78, 0.53, 32.67], [-8.77, 4.69, 32.6], [-1.68, 6.54, 31.71], [-1.57, 3.46, 31.08], [-1.61, 0.44, 31.4], [-8.85, 7.89, 30.16], [-9.41, 1.75, 29.46], [-8.93, 4.9, 29.74], [-6.4, 6.09, 28.88]], "relaxed_positions_A": [[-4.8, 2.03, 7.0], [-6.4, 1.09, 6.53], [-6.4, 0.0, 8.25], [-4.8, 3.43, 8.27], [-4.8, 2.26, 9.88], [-6.4, 1.13, 9.87], [-6.4, 0.0, 11.48], [-4.8, 3.4, 11.48], [-4.8, 2.26, 13.08], [-6.4, 1.13, 13.08], [-6.4, 0.0, 14.68], [-4.8, 3.4, 14.68], [-4.8, 2.26, 16.28], [-6.4, 1.13, 16.28], [-6.4, 0.0, 17.88], [-4.8, 3.4, 17.88], [-4.8, 2.26, 19.48], [-6.4, 1.13, 19.48], [-6.4, 0.0, 21.08], [-4.8, 3.4, 21.08], [-4.8, 2.27, 22.67], [-6.4, 1.13, 22.67], [-6.4, 9.01, 24.25], [-4.8, 3.42, 24.25], [-4.82, 2.28, 25.78], [-6.4, 1.19, 25.77], [-6.41, 8.94, 27.09], [-4.81, 3.19, 27.54], [-4.8, 6.56, 7.0], [-6.4, 5.61, 6.53], [-6.4, 4.53, 8.25], [-4.8, 7.95, 8.27], [-4.8, 6.79, 9.88], [-6.4, 5.66, 9.87], [-6.4, 4.53, 11.48], [-4.8, 7.92, 11.48], [-4.8, 6.79, 13.08], [-6.4, 5.66, 13.08], [-6.4, 4.53, 14.68], [-4.8, 7.92, 14.68], [-4.8, 6.79, 16.28], [-6.4, 5.66, 16.28], [-6.4, 4.53, 17.88], [-4.8, 7.92, 17.88], [-4.8, 6.79, 19.48], [-6.4, 5.66, 19.48], [-6.4, 4.53, 21.08], [-4.8, 7.92, 21.08], [-4.79, 6.79, 22.68], [-6.4, 5.68, 22.67], [-6.4, 4.53, 24.25], [-4.79, 7.89, 24.3], [-4.79, 6.74, 25.91], [-6.4, 5.63, 25.92], [-6.4, 4.14, 27.15], [-4.81, 8.0, 27.5], [-1.6, 2.03, 7.0], [-3.2, 1.09, 6.53], [-3.2, 0.0, 8.25], [-1.6, 3.43, 8.27], [-1.6, 2.26, 9.88], [-3.2, 1.13, 9.87], [-3.2, 0.0, 11.48], [-1.6, 3.4, 11.48], [-1.6, 2.26, 13.08], [-3.2, 1.13, 13.08], [-3.2, 0.0, 14.68], [-1.6, 3.4, 14.68], [-1.6, 2.26, 16.28], [-3.2, 1.13, 16.28], [-3.2, 0.0, 17.88], [-1.6, 3.4, 17.88], [-1.6, 2.26, 19.48], [-3.2, 1.13, 19.48], [-3.2, 0.0, 21.08], [-1.6, 3.4, 21.08], [-1.6, 2.28, 22.69], [-3.2, 1.13, 22.68], [-3.19, 9.02, 24.28], [-1.6, 3.43, 24.3], [-1.6, 2.35, 25.9], [-3.2, 1.24, 25.81], [-3.22, 8.93, 27.07], [-1.6, 3.29, 27.66], [-1.6, 6.56, 7.0], [-3.2, 5.61, 6.53], [-3.2, 4.53, 8.25], [-1.6, 7.95, 8.27], [-1.6, 6.79, 9.88], [-3.2, 5.66, 9.87], [-3.2, 4.53, 11.48], [-1.6, 7.92, 11.48], [-1.6, 6.79, 13.08], [-3.2, 5.66, 13.08], [-3.2, 4.53, 14.68], [-1.6, 7.92, 14.68], [-1.6, 6.79, 16.28], [-3.2, 5.66, 16.28], [-3.2, 4.53, 17.88], [-1.6, 7.92, 17.88], [-1.6, 6.79, 19.48], [-3.2, 5.66, 19.48], [-3.2, 4.53, 21.08], [-1.6, 7.92, 21.08], [-1.6, 6.79, 22.68], [-3.2, 5.66, 22.7], [-3.2, 4.55, 24.34], [-1.6, 7.88, 24.32], [-1.6, 6.73, 25.95], [-3.22, 5.6, 26.06], [-3.3, 4.39, 27.72], [-1.6, 8.05, 27.5], [-8.0, 2.03, 7.0], [-9.6, 1.09, 6.53], [-9.6, 0.0, 8.25], [-8.0, 3.43, 8.27], [-8.0, 2.26, 9.88], [-9.6, 1.13, 9.87], [0.0, 0.0, 11.48], [-8.0, 3.4, 11.48], [-8.0, 2.26, 13.08], [0.0, 1.13, 13.08], [0.0, 0.0, 14.68], [-8.0, 3.4, 14.68], [-8.0, 2.26, 16.28], [0.0, 1.13, 16.28], [0.0, 0.0, 17.88], [-8.0, 3.4, 17.88], [-8.0, 2.26, 19.48], [0.0, 1.13, 19.48], [0.0, 0.0, 21.08], [-8.0, 3.4, 21.08], [-8.01, 2.27, 22.67], [-0.01, 1.13, 22.68], [-0.01, 9.02, 24.28], [-8.01, 3.42, 24.25], [-7.99, 2.27, 25.78], [-0.01, 1.24, 25.81], [-9.59, 8.93, 27.07], [-8.0, 3.19, 27.54], [-8.0, 6.56, 7.0], [-9.6, 5.61, 6.53], [-9.6, 4.53, 8.25], [-8.0, 7.95, 8.27], [-8.0, 6.79, 9.88], [-9.6, 5.66, 9.87], [0.0, 4.53, 11.48], [-8.0, 7.92, 11.48], [-8.0, 6.79, 13.08], [0.0, 5.66, 13.08], [0.0, 4.53, 14.68], [-8.0, 7.92, 14.68], [-8.0, 6.79, 16.28], [0.0, 5.66, 16.28], [0.0, 4.53, 17.88], [-8.0, 7.92, 17.88], [-8.0, 6.79, 19.48], [0.0, 5.66, 19.48], [0.0, 4.53, 21.08], [-8.0, 7.92, 21.08], [-8.01, 6.79, 22.68], [-0.0, 5.66, 22.7], [-0.0, 4.55, 24.34], [-8.01, 7.89, 24.3], [-8.02, 6.74, 25.91], [-9.59, 5.6, 26.06], [-9.5, 4.39, 27.72], [-8.0, 8.0, 27.5], [-1.6, 0.49, 54.0], [-4.01, 6.59, 52.64], [-4.01, 3.42, 52.64], [-4.01, 0.48, 52.52], [-1.61, 8.02, 51.19], [-1.61, 2.0, 51.18], [-1.61, 5.01, 51.41], [-4.01, 0.47, 49.73], [-4.0, 5.0, 49.88], [-1.6, 6.53, 48.38], [-1.6, 3.49, 48.38], [-1.61, 0.48, 48.34], [-4.01, 8.02, 46.96], [-4.01, 2.0, 46.96], [-4.01, 5.01, 46.99], [-1.61, 0.48, 45.52], [-1.6, 5.01, 45.55], [-4.01, 6.53, 44.11], [-4.01, 3.49, 44.11], [-4.01, 0.48, 44.07], [-1.61, 8.02, 42.69], [-1.6, 2.0, 42.69], [-1.61, 5.01, 42.73], [-4.01, 0.48, 41.25], [-4.01, 5.01, 41.28], [-6.41, 6.53, 39.85], [-6.41, 3.49, 39.84], [-6.41, 0.48, 39.81], [-4.01, 8.02, 38.42], [-4.01, 2.0, 38.42], [-4.01, 5.01, 38.46], [-1.61, 0.48, 36.99], [-1.6, 5.01, 37.02], [-4.01, 6.53, 35.58], [-4.01, 3.49, 35.58], [-4.01, 0.48, 35.54], [-1.6, 8.09, 34.24], [-1.6, 1.99, 34.12], [-1.6, 4.95, 34.15], [-4.04, 0.54, 32.71], [-4.07, 4.56, 32.64], [-6.36, 6.34, 31.75], [-6.41, 2.76, 30.04], [-6.4, 0.1, 31.32], [-3.96, 7.9, 30.17], [-3.37, 1.76, 29.5], [-3.87, 4.91, 29.75], [-1.59, 5.9, 28.91], [-6.41, 0.49, 54.0], [-8.81, 6.59, 52.64], [-8.81, 3.42, 52.64], [-8.81, 0.48, 52.52], [-6.41, 8.02, 51.19], [-6.41, 2.0, 51.18], [-6.41, 5.01, 51.41], [-8.81, 0.47, 49.73], [-8.81, 5.0, 49.88], [-6.41, 6.53, 48.38], [-6.41, 3.49, 48.38], [-6.41, 0.48, 48.34], [-8.81, 8.02, 46.96], [-8.81, 2.0, 46.96], [-8.81, 5.01, 46.99], [-6.41, 0.48, 45.52], [-6.41, 5.01, 45.55], [-8.81, 6.53, 44.11], [-8.81, 3.49, 44.11], [-8.81, 0.48, 44.07], [-6.41, 8.02, 42.69], [-6.41, 2.0, 42.69], [-6.41, 5.01, 42.73], [-8.81, 0.48, 41.25], [-8.81, 5.01, 41.28], [-1.6, 6.53, 39.85], [-1.6, 3.49, 39.84], [-1.61, 0.48, 39.81], [-8.81, 8.02, 38.42], [-8.81, 2.0, 38.42], [-8.81, 5.01, 38.46], [-6.41, 0.48, 36.99], [-6.41, 5.01, 37.02], [-8.81, 6.53, 35.58], [-8.81, 3.49, 35.58], [-8.81, 0.48, 35.54], [-6.41, 8.06, 34.21], [-6.41, 2.04, 34.02], [-6.4, 4.98, 34.23], [-8.78, 0.54, 32.71], [-8.74, 4.64, 32.64], [-1.64, 6.51, 31.74], [-1.58, 3.45, 31.14], [-1.61, 0.38, 31.39], [-8.84, 7.87, 30.2], [-9.44, 1.73, 29.49], [-8.92, 4.9, 29.74], [-6.4, 6.11, 28.93]], "largest_force_eV_per_A": 0.02}, "notes_on_the_results": {"warnings": ["Na₃P's bare levels, and so the dipole, are those of its partly filled plane, and may be far from a real surface's. So may the line-up, where the crystals hardly bond.", "The joined cell has rearranged, moving an atom of Na in Na₃P by 1.5 Å, and another search could end elsewhere."]}, "run_times": ["structure search with the learned potential PET-MAD and D3 (264 atoms): 558 s on 16 vCPUs (Intel Xeon).", "r²SCAN+rVV10 potentials and edges of a bulk crystal in our DFT code, 2 runs (2 to 8 atoms): 6 to 24 s each on 16 vCPUs (Intel Xeon).", "HSE06 band edges of a bulk crystal in our DFT code, 2 runs (2 to 8 atoms): 6 to 7 s each on 16 vCPUs (AMD EPYC, Intel Xeon).", "r²SCAN+rVV10 relaxation of a slab in our DFT code, 3 runs (96 to 264 atoms): 45 to 1,080 s each on 16 vCPUs (Intel Xeon).", "r²SCAN+rVV10 single point of a slab in our DFT code, 3 runs (96 to 264 atoms): 61 to 320 s each on 16 vCPUs (Intel Xeon)."]}